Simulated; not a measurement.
{"series": "Pairs of Ti on a site of Hf with a defect on a site of Hf in zircon-type HfSiO4, at the charge +1", "what_changes": "the partner", "about": "These values are gathered from the members' own records, and the series may have further members that aren't given here. A pair of members is compared in the methods that have both. The methods disagree on it if two put it in opposite orders, each by more than any stated margin, and it's otherwise too close to tell if one is within that margin. Signs are counted likewise. A percentage is null where the mean size is within the margin. Agreement between methods doesn't show that they're right.", "quantities": [{"quantity": "the relaxation volume with the Fermi level tied to the conduction band's edge, in Å³", "methods_and_checks": ["Plane-wave PAW DFT, from supercells' stresses, with each method on its own lattice. Against measurements, and as a share of their mean size, HSE06 missed the volumes of 12 dopants in Si, Ge, GaAs and diamond by 20% on average, the pressure shifts of 16 levels in Si, Ge, GaAs and InP by 19%, and the traceless dipoles of 6 defects in Si and diamond by 26%, with every clear sign right. Most of those levels' shifts are largely the band's own. No other host was checked, and so no oxide or nitride."], "members": [{"member": "La on a site of Hf", "HSE06": 16.3, "DD-r²SCAN": 16.4, "HSEsol": 15.1}, {"member": "Si on a site of Hf", "HSE06": -12.1, "DD-r²SCAN": -13.0, "r²SCAN": -12.7}, {"member": "Y on a site of Hf", "HSE06": 8.4, "DD-r²SCAN": 8.4, "HSEsol": 7.4}], "agreement": {"margin": 0.7, "all methods": {"on_each_member's_sign": {"agree": 3, "disagree": 0}, "on_each_pair's_order": {"agree": 3, "disagree": 0}}, "DD-r²SCAN against HSE06": {"on_each_member's_sign": {"agree": 3, "disagree": 0}, "on_each_pair's_order": {"agree": 3, "disagree": 0}, "mean_difference": -0.267, "mean_absolute_difference_as_percent_of_the_mean_size": 2.7, "mean_absolute_difference_in_changes_between_members_as_percent_of_their_mean_size": 3.5}, "HSEsol against HSE06": {"on_each_member's_sign": {"agree": 2, "disagree": 0}, "on_each_pair's_order": {"agree": 1, "disagree": 0}, "mean_difference": -1.1, "mean_absolute_difference_as_percent_of_the_mean_size": 8.9, "mean_absolute_difference_in_changes_between_members_as_percent_of_their_mean_size": 2.5}}}]}